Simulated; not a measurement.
{"formula": "Ca5Sb2", "space_group": "C2/c", "property": "orbital make-up of the electronic states", "method": {"name": "r²SCAN+rVV10, with Löwdin's projections of the states", "program": "our DFT code", "known_error": "In our tests on 61 crystals, our DFT code and VASP agreed within 0.05 eV on a centre and 1 point on a share nine times in ten, but another choice of orbitals often changes a share by 10 to 60% of itself, and typically moves a centre by 0.1 eV, or by 0.3 for an early metal's d and 0.7 for a metal's p."}, "notes": ["Our DFT code projects the states on free atoms' orbitals, made orthogonal by Löwdin's method, and our own script averages over energy, so counts and shares are approximate.", "A shell's centre is the mean energy of the middle 80% of its filled states, over all its element's atoms, and its marks are the means around their 10% and 90% points. Its count includes its share of the bonds, so a formally empty shell has one too.", "Energies are from the Fermi level, and states are counted down to −17 eV. A shell may have gaps between its marks, so its centre is a mean and needn't be a level. Weight in a distant band can pull a mark far out, and the centre too.", "Densities of states are of both spins, and are converged to about 5%, except beside narrow peaks and in dips. Those at the Fermi level are averaged over about 0.1 eV, so beside a steep edge they take in its tail.", "The rest of the states lies in shells that aren't named, such as most elements' outer s, or in no orbital, as between the atoms. Most metals' empty p shells aren't projected on, so their neighbours' counts and shares take in part of that weight.", "The empty d shell of Ca is projected on for the shares, and not for the counts.", "The d shell of Ca is wide enough to take in part of the neighbours' states, so its weight at the Fermi level can be too high.", "These states are calculated without spin–orbit coupling, which would split Sb 5p."], "caution": "The crystal's structure or ground state is in some doubt; see the notes after the results.", "values": {"filled_shells": {"Sb 5s": {"electrons_per_atom": 1.8, "centre_eV": -9.66, "lower_mark_eV": -9.9, "upper_mark_eV": -7.9}, "Sb 5p": {"electrons_per_atom": 4.9, "centre_eV": -2.84, "lower_mark_eV": -3.8, "upper_mark_eV": -1.8}}, "states_at_the_fermi_level_per_eV_per_atom": 0.43, "mean_states_per_eV_per_atom_in_ranges_from_the_fermi_level": {"−1.5 to 0 eV": 0.38, "−0.3 to 0 eV": 0.4, "0 to 0.3 eV": 0.47, "0 to 1.5 eV": 0.89}, "shares_at_the_fermi_level_percent": {"Ca 3d": 71, "Sb 5p": 5, "the rest": 24}, "states_at_the_fermi_level_per_eV_per_atom_of_its_element": {"Ca 3d": 0.42, "Sb 5s": 0.006, "Sb 5p": 0.08}}, "structure": {"cell": {"a": 16.762, "b": 6.779, "c": 8.345, "beta": 96.94}, "sites": [["Ca", "4e", 0, 0.113, 0.25], ["Ca", "8f", 0.0923, 0.3731, 0.9249], ["Ca", "8f", 0.2231, 0.0753, 0.3208], ["Sb", "8f", 0.1043, 0.1917, 0.5805]], "relaxed_in": "r²SCAN+rVV10", "starting_structure": "a guess, made by putting other elements into a known structure and scaling its cell"}, "ground_state": {"method": "r²SCAN+rVV10", "program": "our DFT code", "energy_above_hull_meV_per_atom": 85, "magnetic_order": "ferromagnetic", "kind_of_order_is_decided_in_this_method": false}, "notes_on_the_results": {"notes": ["Within 1.5 eV of the Fermi level the density of states, per eV and atom and averaged over about 0.1 eV, is highest (1.24) at +1.20 eV. Within 1.5 eV of the Fermi level it is lowest (0.015) at the lower end of that range.", "The remaining notes are on the crystal's structure and ground state.", "The magnetic order is undecided, since a rougher run with opposed spins, which are slight within the atomic spheres, ended near or below parallel spins and wasn't followed up. DFT often gives a metal weak moments that the real one lacks, so this one's may not be real."]}, "run_times": {"this_property": ["Our DFT code, r²SCAN+rVV10 single point with density of states, 2 runs (14 atoms, 180 k-points, 968-point k-mesh for the density of states, spin-polarised): 4.2 to 4.7 min each on 16 vCPUs.", "Of these, the runs added for the analysis of the shells (methods run: r²SCAN+rVV10) used 76 vCPU-minutes.", "Of these, the runs added for the analysis of the Fermi level (methods run: r²SCAN+rVV10) used 67 vCPU-minutes.", "A calculation may also rest on runs that weren't added for it."]}}